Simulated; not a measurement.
{"material": "P4₂/nmc HfO₂(100) on Cc Cu₂SiS₃(010)", "family": "junctions of semiconductors and insulators", "design": {"substrate": "Cu2SiS3", "film": "HfO2 P4_2/nmc", "fit": 1}, "method": "One abrupt interface between two stoichiometric slabs in vacuum, at 0 K, with the film strained to the substrate. Indices are on the axes of each space group's standard setting. Each crystal was relaxed beforehand in r²SCAN+rVV10 in VASP. The learned potential PET-MAD ranked its faces and endings, and with D3 chose the arrangement, and but for magnetic metals and some other magnets set the film's thinning and inner displacements and each slab's far face, which DFT holds as they are. r²SCAN+rVV10 in our DFT code (PAW, 480 eV, dipole correction) relaxed up to 6 Å on each side of the interface, and the same atoms of each slab alone, for up to three pairs of endings. The values are those of the pair with the highest work of separation less the cost of its two cuts, which is the potential's less what the bare slabs gain in DFT. Band edges are those of the unstrained bulk crystals in HSE06, plus any spin–orbit shift from r²SCAN in VASP, lined up by the atoms' potentials in each slab's middle, and followed to the interface along any field there.", "check_against_measurements": {"summary": "The valence offsets were compared with published measurements on 103 pairs, whatever face was measured, and the conduction offsets on 40, many of them derived from measured gaps. They were 0.91 and 0.93 eV off (root mean square). Half of the valence offsets were within 0.38 eV, but 19 missed by over 1 eV, and the worst by 3.9 eV. Sorted afterwards, those with a face that is said to be made neutral by a partly filled plane, or with a warning of a field, did no better than predicting no change, and those with a gap of over 6 eV were about 1.2 eV off. The work and the dipole are unchecked. About a fifth of the library was added after this comparison: most of its magnets, ordered alloys and semimetals, every crystal of over 24 atoms, and those with Pr, Nd or a noble gas.", "properties": {"valence offset": {"bar": "missed, with a mean error in a change of 0.92 eV, against a bar of 0.35 and 1.76 for predicting no change", "least_change_taken_as_resolved": "0.95 eV"}, "conduction offset": {"bar": "missed, with a mean error in a change of 0.70 eV, against a bar of 0.35 and 1.42 for predicting no change", "least_change_taken_as_resolved": "0.95 eV"}}}, "known_limit": "Our DFT code often warns that a k-mesh, which is shifted off Γ, lacks the crystal's symmetry. For 107 bulk crystals with that warning, the HSE06 gaps were within 0.1 eV of VASP's. Its effect on the slabs is untested.", "warnings": ["Nothing tests how far the two crystals would react in time, or whether this interface could be grown. Other faces, endings or oxygen contents can give very different values."], "substrate": {"formula": "Cu2SiS3", "space_group": "Cc", "lattice_lengths_A": [6.284, 11.067, 6.266], "face": "(010)", "cells_in_the_ending": 1, "outer_planes_before_relaxing": "CuSiS₂, Cu₂S₂ at 1.9 Å", "on_the_relaxed_bare_face": "each element's outermost atom lies at a depth of 0.0 Å for S, 0.9 Å for Cu and 0.9 Å for Si", "hse06_gap_eV": 2.51, "r2scan_rvv10_gap_without_spin_orbit_coupling_eV": 1.66, "spin_orbit_coupling_included": true, "bare_ionisation_energy_eV": 6.07, "bare_electron_affinity_eV": 3.56}, "film": {"formula": "HfO2", "space_group": "P4_2/nmc", "lattice_lengths_A": [3.564, 3.564, 5.152], "face": "(100)", "cells_in_the_ending": 1, "outer_planes_before_relaxing": "HfO₂, HfO₂ at 1.8 Å", "on_the_relaxed_bare_face": "each element's outermost atom lies at a depth of 0.0 Å for O and 0.3 Å for Hf", "note": "The lattice lengths are the unstrained crystal's, and the bare levels the strained film's.", "hse06_gap_eV": 6.3, "r2scan_rvv10_gap_without_spin_orbit_coupling_eV": 5.16, "spin_orbit_coupling_included": true, "bare_ionisation_energy_eV": 6.88, "bare_electron_affinity_eV": 0.57}, "fit": "2 cells of HfO₂(100) on 1 of Cu₂SiS₃(010), with [01-1] along [001], in 37.4 Å² and 114 atoms; the film is strained by +3.1% and −1.3% in the plane and −1.2% along its normal", "values": {"valence_offset_eV": -3.19, "conduction_offset_eV": 0.61, "work_of_separation_J_per_m2": 1.82, "shortest_distance_across_A": 1.62, "interface_dipole_eV": -2.38, "alignment": "straddling (type I), with the lower conduction edge in Cu₂SiS₃ and the higher valence edge in Cu₂SiS₃"}, "standard_errors": {}, "definitions": {"valence_offset_eV": "The film's valence edge less the substrate's.", "conduction_offset_eV": "The film's conduction edge less the substrate's.", "work_of_separation_J_per_m2": "The energy to part the interface into two relaxed slabs, with the film still strained.", "shortest_distance_across_A": "The shortest distance between an atom of the substrate and one of the film.", "interface_dipole_eV": "How far joining raises the film's levels against the substrate's, from where a common vacuum level puts them."}, "search": ["the learned potential PET-MAD, with D3's dispersion, relaxed 32 placings, and has a work of separation of 1.95 J/m² for this one", "Cu₂SiS₃ ends, before relaxing and in one cell of its face, in CuSiS₂, Cu₂S₂ at 1.9 Å", "HfO₂ ends, before relaxing and in one cell of its face, in HfO₂, HfO₂ at 1.8 Å"], "other_endings": [], "bonding": "shortest distance across 1.62 Å (O–Si, the film's atom first); contacts within 1.17 times their covalent radii and 0.7 Å of both atoms' shortest: O–Si 2.7 per nm² at 1.62 Å, Hf–S 5.4 per nm² at 2.54–2.65 Å", "structure": {"cell_A": [[6.266, 0.0, 0.0], [-1.976, 5.966, 0.0], [0.0, 0.0, 56.0]], "symbols": "S S Si Cu S Cu Cu S Cu Si S S S S Si Cu S Cu Cu S Cu Si S S S S Si Cu S Cu Cu S Cu Si S S S S Si Cu S Cu Cu S Cu Si S S Hf O O Hf O O Hf O O Hf O O Hf O O Hf O O Hf O O Hf O O Hf O O Hf O O Hf O O Hf O O Hf O O Hf O O Hf O O Hf O O Hf O O Hf O O Hf O O Hf O O Hf O O Hf O O", "substrate_atoms": 48, "positions_from_the_learned_potential_A": [[0.13, 2.33, 7.6], [2.09, 5.19, 7.74], [1.75, 3.28, 8.45], [5.87, 0.33, 8.48], [3.19, 2.32, 9.62], [-0.79, 2.97, 9.59], [1.22, 5.96, 9.71], [-0.97, 5.27, 9.89], [2.16, 2.99, 11.53], [0.1, 0.13, 11.58], [0.01, 2.23, 11.61], [2.29, 5.31, 11.68], [-0.84, 5.3, 13.37], [3.13, 2.23, 13.47], [3.22, 0.14, 13.47], [-0.99, 2.99, 13.5], [2.13, 5.27, 15.18], [6.25, 0.01, 15.24], [2.13, 3.0, 15.36], [-0.01, 2.29, 15.42], [3.13, 0.01, 17.1], [-0.9, 3.12, 17.13], [-0.99, 5.22, 17.13], [3.28, 2.32, 17.23], [0.14, 2.32, 18.91], [2.14, 5.22, 19.0], [2.23, 3.12, 19.0], [0.0, 0.01, 19.04], [3.12, 2.29, 20.71], [5.27, 3.0, 20.78], [3.12, 0.01, 20.89], [-1.0, 5.27, 20.96], [2.15, 2.99, 22.63], [0.09, 0.14, 22.66], [-0.0, 2.23, 22.67], [2.29, 5.3, 22.76], [-0.86, 5.31, 24.45], [3.17, 2.22, 24.51], [3.22, 0.13, 24.55], [-0.96, 2.99, 24.61], [2.17, 5.22, 26.2], [-0.06, 0.19, 26.24], [2.22, 2.92, 26.46], [0.04, 2.42, 26.55], [2.76, 0.2, 27.65], [-0.92, 3.17, 28.28], [-1.2, 5.3, 28.17], [3.37, 2.25, 28.32], [3.14, 1.98, 48.1], [1.17, 1.13, 48.4], [1.14, 5.69, 48.36], [0.04, 1.95, 46.82], [2.06, 2.76, 46.57], [4.16, 1.24, 46.56], [3.4, 1.79, 44.68], [1.59, 0.82, 44.67], [1.66, 5.32, 44.82], [0.32, 1.73, 43.01], [2.2, 2.65, 43.02], [4.28, 1.15, 43.01], [3.44, 1.76, 41.26], [1.56, 0.84, 41.26], [1.63, 5.33, 41.26], [0.32, 1.73, 39.49], [2.2, 2.65, 39.5], [4.28, 1.15, 39.49], [3.44, 1.76, 37.74], [1.56, 0.84, 37.74], [1.63, 5.33, 37.74], [0.32, 1.73, 35.98], [2.2, 2.65, 35.98], [4.28, 1.15, 35.98], [3.46, 1.78, 34.23], [1.5, 0.88, 34.17], [1.62, 5.42, 34.12], [0.28, 1.74, 32.56], [2.18, 2.66, 32.52], [4.44, 1.44, 32.32], [3.09, 1.79, 30.83], [1.19, 1.06, 30.79], [1.31, 5.62, 30.83], [-0.98, 4.96, 48.1], [3.32, 4.11, 48.4], [5.26, 2.71, 48.36], [2.19, 4.93, 46.82], [4.21, 5.74, 46.57], [0.04, 4.22, 46.56], [-0.72, 4.77, 44.68], [3.74, 3.81, 44.67], [-0.49, 2.34, 44.82], [2.47, 4.72, 43.01], [4.35, 5.63, 43.02], [0.16, 4.13, 43.01], [-0.69, 4.74, 41.26], [3.7, 3.83, 41.26], [-0.52, 2.35, 41.26], [2.47, 4.72, 39.49], [4.35, 5.63, 39.5], [0.16, 4.13, 39.49], [-0.69, 4.74, 37.74], [3.7, 3.83, 37.74], [-0.52, 2.35, 37.74], [2.47, 4.72, 35.98], [4.35, 5.63, 35.98], [0.16, 4.13, 35.98], [-0.74, 4.71, 34.23], [3.67, 3.84, 34.28], [-0.59, 2.39, 34.3], [2.4, 4.74, 32.3], [4.3, 5.62, 32.53], [0.03, 3.94, 32.41], [-0.79, 4.9, 30.8], [3.66, 3.84, 30.86], [-0.26, 3.13, 29.74]], "relaxed_positions_A": [[0.13, 2.33, 7.6], [2.09, 5.19, 7.74], [1.75, 3.28, 8.45], [5.87, 0.33, 8.48], [3.19, 2.32, 9.62], [-0.79, 2.97, 9.59], [1.22, 5.96, 9.71], [-0.97, 5.27, 9.89], [2.16, 2.99, 11.53], [0.1, 0.13, 11.58], [0.01, 2.23, 11.61], [2.29, 5.31, 11.68], [-0.84, 5.3, 13.37], [3.13, 2.23, 13.47], [3.22, 0.14, 13.47], [-0.99, 2.99, 13.5], [2.13, 5.27, 15.18], [6.25, 0.01, 15.24], [2.13, 3.0, 15.36], [-0.01, 2.29, 15.42], [3.13, 0.01, 17.1], [-0.9, 3.12, 17.13], [-0.99, 5.22, 17.13], [3.28, 2.32, 17.23], [0.14, 2.32, 18.91], [2.14, 5.22, 19.0], [2.23, 3.12, 19.0], [0.0, 0.01, 19.04], [3.12, 2.29, 20.71], [5.27, 3.0, 20.78], [3.12, 0.01, 20.89], [-1.0, 5.27, 20.96], [2.15, 2.99, 22.63], [0.09, 0.14, 22.66], [-0.0, 2.23, 22.67], [2.29, 5.3, 22.76], [-0.86, 5.31, 24.45], [3.15, 2.23, 24.53], [3.22, 0.13, 24.53], [-0.97, 2.99, 24.61], [2.15, 5.22, 26.21], [-0.06, 0.17, 26.24], [2.19, 2.92, 26.46], [0.01, 2.41, 26.58], [2.75, 0.22, 27.65], [-0.94, 3.17, 28.3], [-1.19, 5.31, 28.2], [3.33, 2.27, 28.34], [3.12, 2.0, 48.1], [1.15, 1.15, 48.4], [1.12, 5.71, 48.36], [0.02, 1.97, 46.82], [2.04, 2.78, 46.58], [4.14, 1.26, 46.57], [3.37, 1.81, 44.69], [1.57, 0.85, 44.67], [1.64, 5.34, 44.82], [0.3, 1.76, 43.02], [2.18, 2.67, 43.02], [4.26, 1.17, 43.02], [3.41, 1.78, 41.26], [1.53, 0.87, 41.26], [1.6, 5.35, 41.26], [0.3, 1.76, 39.5], [2.18, 2.67, 39.5], [4.26, 1.17, 39.5], [3.41, 1.78, 37.74], [1.53, 0.87, 37.74], [1.6, 5.35, 37.74], [0.3, 1.76, 35.98], [2.18, 2.67, 35.98], [4.26, 1.17, 35.98], [3.44, 1.8, 34.22], [1.49, 0.89, 34.18], [1.61, 5.43, 34.13], [0.26, 1.76, 32.56], [2.15, 2.68, 32.55], [4.42, 1.47, 32.32], [3.07, 1.8, 30.82], [1.17, 1.07, 30.81], [1.29, 5.63, 30.85], [-1.0, 4.98, 48.1], [3.3, 4.13, 48.4], [5.24, 2.73, 48.36], [2.16, 4.95, 46.82], [4.18, 5.76, 46.58], [0.01, 4.24, 46.57], [-0.75, 4.79, 44.69], [3.71, 3.83, 44.67], [-0.51, 2.36, 44.82], [2.45, 4.74, 43.02], [4.32, 5.65, 43.02], [0.14, 4.16, 43.02], [-0.71, 4.76, 41.26], [3.68, 3.85, 41.26], [-0.54, 2.37, 41.26], [2.45, 4.74, 39.5], [4.32, 5.65, 39.5], [0.14, 4.16, 39.5], [-0.71, 4.76, 37.74], [3.68, 3.85, 37.74], [-0.54, 2.37, 37.74], [2.45, 4.74, 35.98], [4.32, 5.65, 35.98], [0.14, 4.16, 35.98], [-0.76, 4.73, 34.22], [3.66, 3.85, 34.3], [-0.6, 2.39, 34.31], [2.38, 4.76, 32.3], [4.27, 5.64, 32.56], [0.01, 3.97, 32.42], [-0.83, 4.91, 30.79], [3.62, 3.87, 30.9], [-0.32, 3.11, 29.79]], "largest_force_eV_per_A": 0.055}, "run_times": ["structure search with the learned potential PET-MAD and D3 (114 atoms): 207 s on 16 vCPUs (Intel Xeon).", "r²SCAN+rVV10 potentials and edges of a bulk crystal in our DFT code, 2 runs (6 to 12 atoms): 4 to 11 s each on 16 vCPUs (AMD EPYC).", "HSE06 band edges of a bulk crystal in our DFT code, 2 runs (6 to 12 atoms): 7 to 19 s each on 16 vCPUs (AMD EPYC).", "r²SCAN+rVV10 relaxation of a slab in our DFT code, 3 runs (48 to 114 atoms): 74 to 1,774 s each on 16 vCPUs (AMD EPYC, Intel Xeon).", "r²SCAN+rVV10 single point of a slab in our DFT code, 3 runs (48 to 114 atoms): 51 to 471 s each on 16 vCPUs (Intel Xeon)."]}